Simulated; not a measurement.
{"series": "Thermal ALD from Ni(iPr-dad)2 and AlCl3 and then H2", "what_changes": "the film or its face", "about": "These values are gathered from the members' own records, and the series may have further members that aren't given here. A pair of members is compared in the methods that have both. The methods disagree on it if two put it in opposite orders, each by more than any stated margin, and it's otherwise too close to tell if one is within that margin. Signs are counted likewise. A percentage is null where the mean size is within the margin. Agreement between methods doesn't show that they're right.", "quantities": [{"quantity": "the lowest temperature at which one dose of the precursor by itself leaves a C atom a nm² in broken ligands, in K", "methods_and_checks": ["Our own mean-field simulations of thermal ALD on one face of the film, every 25 °C from 50 to 650 °C, with rate constants from plane-wave DFT: rev-vdW-DF2's structures and vibrations, and each functional's single points. Doses are 10 Pa of the precursor for 2 s and 100 Pa of each co-reactant for 10 s. optB88-vdW is close kin to rev-vdW-DF2, and RPBE has no dispersion, which can give a molecule a false barrier to landing. The model has only the film's own surface and buries free carbon only where a quantity says so, so it can miss the decomposition that ends a real window. It assumes that by-products never return, so that an uphill cycle can run, that a dose of Si or B limits itself, and that just one layer of a compound film can react in a cycle, and mixes freely. It also assumes that H and a co-reactant's own species don't crowd the precursor's, though in DFT's layers they do. Many windows rest on that, so a note gives rev-vdW-DF2's value with shared crowding where it differs. Each cycle has its own list of steps, whose choice can change a carbon-bearing precursor's growth hundreds of times, and decide whether there is any. A full layer can jam, since a step's products need their whole size in it, which can give a false lack of growth. Growth can be very sensitive to those sizes: making one residue 7% smaller cut one cycle's a hundredfold, and giving fragments that differ only in H their own sizes, in place of one, moved some onsets by over 200 K, in several functionals alike. Growth counts as the film's where it's near its composition, the precursor doesn't go on depositing with its residues, and no one foreign solid stays favoured, with over one atom a nm² of its foreign elements on the face, through all the doses (in unlimited growth, the precursor's) of the last cycle, or of most of the last ones where they swing. One usually is after some dose, so a real film may be impure. Growth doesn't count as self-limited where a longer dose of the precursor, or of a co-reactant with Al or Zn, was found to raise the deposit steeply, to several layers. All four functionals put every checked deposition from a halide, a carbonyl or RuO4 too far uphill, by about half of its enthalpy's mean size, so a lack of growth, or etching, may be false even where they agree. This model missed our pass mark against published processes (70% of each outcome right, and temperatures within 50 K, better than guessing their median and 75% in order). So did an earlier version, whose cases guided its changes. It ran at its own doses, on flat faces, and is fitted to no case, but wasn't built blind to any. Growth counted, self-limited or not, at any temperature that the paper tried, unless one foreign solid stayed favoured. The figures are rev-vdW-DF2's. Its new cases are too few for a pass. Of 6 processes that grew the metal, it grew it in 3, but all of those are just old cases with one more dose. In 6 that grew an oxide or a nitride, it grew no metal, but nothing else either. For 7 precursors, its temperatures of decomposition were a mean 219 K from the published ones (42% of the absolute temperature; +162 K with its sign), or 120 K (23%; +40 K) if their carbon can become graphite, against 85 K for guessing their median. Many of the published ones are only upper bounds, and one is disputed. On the old cases, which are no test of the changes, it grew the metal in 19 of the 24 that did (RPBE in 4, and rev-vdW-DF2 in 2 if every adsorbate crowds every other), and wrongly in 3 of the 11 that didn't. It was off by 78 K (16%; +58 K) in 18 lowest reported temperatures of growth, against 47 K for guessing, and by 267 K (50%; +255 K) in 8 of decomposition, or 126 K (24%; +37 K) with graphite, against 86 K. Temperatures outside 50 to 650 °C count as those ends, and without graphite 9 of the 15 precursors didn't decompose below 650 °C. Most of the processes that grew the metal burn the ligands of Ru, Rh or Ir, and none confirms the model's growth from a chloride, or of a silicide or an aluminide. The model also missed our pass mark on published processes for Co, Cu, Ni, Pt, W and four nitrides, with no silicide or aluminide among them. They were listed beforehand, but the model was then changed after runs on closely related cycles, and a few weren't calculated. In rev-vdW-DF2 it grew the metal in 13 of 15 that did (7 if every adsorbate crowds every other, and 4 in RPBE), though two of those were only a Cu precursor's own decomposition. The count stayed at 13 until more of nitrogen's steps were added, which made it 14, but that came after these results had been seen, so the gain is no test. It grew the metal in just 2 of 12 more that had been set aside as poorer tests. It grew a conducting nitride in 2 of 10 that did, and only from 450 °C. Of 28 that gave an oxide, another nitride or nothing, it wrongly grew the conductor in 11 (4 with that crowding), and nothing in 14. With O₂ or O₃ as the only co-reactant, all 12 processes of Co, Cu, Ni and W really gave oxides, but it gave the metal in 7. It was off by a mean 122 K (23% of the absolute temperature; +89 K with its sign) in 11 lowest reported temperatures of growth, most of all on the nitrides, against 79 K for guessing their median. In 11 temperatures of decomposition, many only bounds and none on Cu or Ni, it was off by 264 K (51%; +264 K), or 135 K (26%; +84 K) with graphite, against 66 K. Those figures count as 650 °C the 2 that didn't grow below that, and the 7 that didn't decompose (1 with graphite)."], "members": [{"member": "NiAl(100)", "note": "None up to 923 K in RPBE. Perhaps lower in rev-vdW-DF2, r²SCAN+rVV10 and optB88-vdW. The precursor's carbon has no sink in the model's main runs, so any that stays shuts the face, and limits the growth by assumption. A lack of deposition by the precursor alone, or a window's upper end, is therefore no sign that it's stable. In the other limit, if its carbon can also become graphite with no barrier, which may be too easy, the precursor alone still stops up to 650 °C in rev-vdW-DF2. Other residues, or fragments that don't reach bare C, can still shut the face, so that is no sign of stability either.", "rev-vdW-DF2": 323.0, "r²SCAN+rVV10": 323.0, "optB88-vdW": 323.0}, {"member": "NiAl(110)", "note": "None up to 923 K in RPBE. Perhaps lower in rev-vdW-DF2, r²SCAN+rVV10 and optB88-vdW. The precursor's carbon has no sink in the model's main runs, so any that stays shuts the face, and limits the growth by assumption. A lack of deposition by the precursor alone, or a window's upper end, is therefore no sign that it's stable. In the other limit, if its carbon can also become graphite with no barrier, which may be too easy, the precursor alone first goes on depositing at 500 °C in rev-vdW-DF2. Only bare C atoms and chains become graphite, so any other fragments can jam the face, and delay that by over 100 K.", "rev-vdW-DF2": 323.0, "r²SCAN+rVV10": 323.0, "optB88-vdW": 323.0}, {"member": "Ni₂Al₃(10-11)", "note": "None up to 923 K in RPBE. Perhaps lower in optB88-vdW. As the precursor lands, a ligand already lets go of much of its hold on the metal, so its binding includes that, and its first barriers aren't those of the whole molecule. Whether a search finds such a form is partly chance, and can make similar precursors' binding differ by over 2 eV. The precursor's carbon has no sink in the model's main runs, so any that stays shuts the face, and limits the growth by assumption. A lack of deposition by the precursor alone, or a window's upper end, is therefore no sign that it's stable. In the other limit, if its carbon can also become graphite with no barrier, which may be too easy, the precursor alone still stops up to 650 °C in rev-vdW-DF2. Other residues, or fragments that don't reach bare C, can still shut the face, so that is no sign of stability either.", "rev-vdW-DF2": 348.0, "r²SCAN+rVV10": 348.0, "optB88-vdW": 323.0}], "agreement": {"margin": 25.0, "all methods": {"on_each_member's_sign": {"agree": 3, "disagree": 0}, "on_each_pair's_order": {"agree": 0, "disagree": 0, "too_close_to_tell": 3}}, "r²SCAN+rVV10 against rev-vdW-DF2": {"on_each_member's_sign": {"agree": 3, "disagree": 0}, "on_each_pair's_order": {"agree": 0, "disagree": 0, "too_close_to_tell": 3}, "mean_difference": 0.0, "mean_absolute_difference_as_percent_of_the_mean_size": 0.0, "mean_absolute_difference_in_changes_between_members_as_percent_of_their_mean_size": null}, "optB88-vdW against rev-vdW-DF2": {"on_each_member's_sign": {"agree": 3, "disagree": 0}, "on_each_pair's_order": {"agree": 0, "disagree": 0, "too_close_to_tell": 3}, "mean_difference": -8.33, "mean_absolute_difference_as_percent_of_the_mean_size": 2.5, "mean_absolute_difference_in_changes_between_members_as_percent_of_their_mean_size": null}}}, {"quantity": "the width of the film's window of self-limited growth up to 400 °C, in K (25 for each temperature in it)", "methods_and_checks": ["Our own mean-field simulations of thermal ALD on one face of the film, every 25 °C from 50 to 650 °C, with rate constants from plane-wave DFT: rev-vdW-DF2's structures and vibrations, and each functional's single points. Doses are 10 Pa of the precursor for 2 s and 100 Pa of each co-reactant for 10 s. optB88-vdW is close kin to rev-vdW-DF2, and RPBE has no dispersion, which can give a molecule a false barrier to landing. The model has only the film's own surface and buries free carbon only where a quantity says so, so it can miss the decomposition that ends a real window. It assumes that by-products never return, so that an uphill cycle can run, that a dose of Si or B limits itself, and that just one layer of a compound film can react in a cycle, and mixes freely. It also assumes that H and a co-reactant's own species don't crowd the precursor's, though in DFT's layers they do. Many windows rest on that, so a note gives rev-vdW-DF2's value with shared crowding where it differs. Each cycle has its own list of steps, whose choice can change a carbon-bearing precursor's growth hundreds of times, and decide whether there is any. A full layer can jam, since a step's products need their whole size in it, which can give a false lack of growth. Growth can be very sensitive to those sizes: making one residue 7% smaller cut one cycle's a hundredfold, and giving fragments that differ only in H their own sizes, in place of one, moved some onsets by over 200 K, in several functionals alike. Growth counts as the film's where it's near its composition, the precursor doesn't go on depositing with its residues, and no one foreign solid stays favoured, with over one atom a nm² of its foreign elements on the face, through all the doses (in unlimited growth, the precursor's) of the last cycle, or of most of the last ones where they swing. One usually is after some dose, so a real film may be impure. Growth doesn't count as self-limited where a longer dose of the precursor, or of a co-reactant with Al or Zn, was found to raise the deposit steeply, to several layers. All four functionals put every checked deposition from a halide, a carbonyl or RuO4 too far uphill, by about half of its enthalpy's mean size, so a lack of growth, or etching, may be false even where they agree. This model missed our pass mark against published processes (70% of each outcome right, and temperatures within 50 K, better than guessing their median and 75% in order). So did an earlier version, whose cases guided its changes. It ran at its own doses, on flat faces, and is fitted to no case, but wasn't built blind to any. Growth counted, self-limited or not, at any temperature that the paper tried, unless one foreign solid stayed favoured. The figures are rev-vdW-DF2's. Its new cases are too few for a pass. Of 6 processes that grew the metal, it grew it in 3, but all of those are just old cases with one more dose. In 6 that grew an oxide or a nitride, it grew no metal, but nothing else either. For 7 precursors, its temperatures of decomposition were a mean 219 K from the published ones (42% of the absolute temperature; +162 K with its sign), or 120 K (23%; +40 K) if their carbon can become graphite, against 85 K for guessing their median. Many of the published ones are only upper bounds, and one is disputed. On the old cases, which are no test of the changes, it grew the metal in 19 of the 24 that did (RPBE in 4, and rev-vdW-DF2 in 2 if every adsorbate crowds every other), and wrongly in 3 of the 11 that didn't. It was off by 78 K (16%; +58 K) in 18 lowest reported temperatures of growth, against 47 K for guessing, and by 267 K (50%; +255 K) in 8 of decomposition, or 126 K (24%; +37 K) with graphite, against 86 K. Temperatures outside 50 to 650 °C count as those ends, and without graphite 9 of the 15 precursors didn't decompose below 650 °C. Most of the processes that grew the metal burn the ligands of Ru, Rh or Ir, and none confirms the model's growth from a chloride, or of a silicide or an aluminide. The model also missed our pass mark on published processes for Co, Cu, Ni, Pt, W and four nitrides, with no silicide or aluminide among them. They were listed beforehand, but the model was then changed after runs on closely related cycles, and a few weren't calculated. In rev-vdW-DF2 it grew the metal in 13 of 15 that did (7 if every adsorbate crowds every other, and 4 in RPBE), though two of those were only a Cu precursor's own decomposition. The count stayed at 13 until more of nitrogen's steps were added, which made it 14, but that came after these results had been seen, so the gain is no test. It grew the metal in just 2 of 12 more that had been set aside as poorer tests. It grew a conducting nitride in 2 of 10 that did, and only from 450 °C. Of 28 that gave an oxide, another nitride or nothing, it wrongly grew the conductor in 11 (4 with that crowding), and nothing in 14. With O₂ or O₃ as the only co-reactant, all 12 processes of Co, Cu, Ni and W really gave oxides, but it gave the metal in 7. It was off by a mean 122 K (23% of the absolute temperature; +89 K with its sign) in 11 lowest reported temperatures of growth, most of all on the nitrides, against 79 K for guessing their median. In 11 temperatures of decomposition, many only bounds and none on Cu or Ni, it was off by 264 K (51%; +264 K), or 135 K (26%; +84 K) with graphite, against 66 K. Those figures count as 650 °C the 2 that didn't grow below that, and the 7 that didn't decompose (1 with graphite)."], "members": [{"member": "NiAl(100)", "note": "The precursor's carbon has no sink in the model's main runs, so any that stays shuts the face, and limits the growth by assumption. A lack of deposition by the precursor alone, or a window's upper end, is therefore no sign that it's stable. In the other limit, if its carbon can also become graphite with no barrier, which may be too easy, the precursor alone still stops up to 650 °C in rev-vdW-DF2. Other residues, or fragments that don't reach bare C, can still shut the face, so that is no sign of stability either.", "rev-vdW-DF2": 0.0, "r²SCAN+rVV10": 0.0, "optB88-vdW": 0.0, "RPBE": 0.0}, {"member": "NiAl(110)", "note": "The precursor's carbon has no sink in the model's main runs, so any that stays shuts the face, and limits the growth by assumption. A lack of deposition by the precursor alone, or a window's upper end, is therefore no sign that it's stable. In the other limit, if its carbon can also become graphite with no barrier, which may be too easy, the precursor alone first goes on depositing at 500 °C in rev-vdW-DF2. Only bare C atoms and chains become graphite, so any other fragments can jam the face, and delay that by over 100 K. ", "rev-vdW-DF2": 0.0, "r²SCAN+rVV10": 0.0, "optB88-vdW": 0.0, "RPBE": 0.0}, {"member": "Ni₂Al₃(10-11)", "note": "As the precursor lands, a ligand already lets go of much of its hold on the metal, so its binding includes that, and its first barriers aren't those of the whole molecule. Whether a search finds such a form is partly chance, and can make similar precursors' binding differ by over 2 eV. The precursor's carbon has no sink in the model's main runs, so any that stays shuts the face, and limits the growth by assumption. A lack of deposition by the precursor alone, or a window's upper end, is therefore no sign that it's stable. In the other limit, if its carbon can also become graphite with no barrier, which may be too easy, the precursor alone still stops up to 650 °C in rev-vdW-DF2. Other residues, or fragments that don't reach bare C, can still shut the face, so that is no sign of stability either.", "rev-vdW-DF2": 0.0, "r²SCAN+rVV10": 0.0, "optB88-vdW": 0.0, "RPBE": 0.0}], "agreement": {"margin": 25.0, "all methods but RPBE": {"on_each_member's_sign": {"agree": 0, "disagree": 0, "too_close_to_tell": 3}, "on_each_pair's_order": {"agree": 0, "disagree": 0, "too_close_to_tell": 3}}, "all methods": {"on_each_member's_sign": {"agree": 0, "disagree": 0, "too_close_to_tell": 3}, "on_each_pair's_order": {"agree": 0, "disagree": 0, "too_close_to_tell": 3}}, "r²SCAN+rVV10 against rev-vdW-DF2": {"on_each_member's_sign": {"agree": 0, "disagree": 0, "too_close_to_tell": 3}, "on_each_pair's_order": {"agree": 0, "disagree": 0, "too_close_to_tell": 3}, "mean_difference": 0.0, "mean_absolute_difference_as_percent_of_the_mean_size": null, "mean_absolute_difference_in_changes_between_members_as_percent_of_their_mean_size": null}, "optB88-vdW against rev-vdW-DF2": {"on_each_member's_sign": {"agree": 0, "disagree": 0, "too_close_to_tell": 3}, "on_each_pair's_order": {"agree": 0, "disagree": 0, "too_close_to_tell": 3}, "mean_difference": 0.0, "mean_absolute_difference_as_percent_of_the_mean_size": null, "mean_absolute_difference_in_changes_between_members_as_percent_of_their_mean_size": null}, "RPBE against rev-vdW-DF2": {"on_each_member's_sign": {"agree": 0, "disagree": 0, "too_close_to_tell": 3}, "on_each_pair's_order": {"agree": 0, "disagree": 0, "too_close_to_tell": 3}, "mean_difference": 0.0, "mean_absolute_difference_as_percent_of_the_mean_size": null, "mean_absolute_difference_in_changes_between_members_as_percent_of_their_mean_size": null}}}]}